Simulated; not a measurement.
{"formula": "Ni3As", "space_group": "I-4", "property": "Bader charges", "method": {"name": "r²SCAN, with Bader's analysis of the density", "program": "our DFT code", "known_error": "In our tests on over 100 crystals, our DFT code's and VASP's mean charges of an element differed by 0.01 e in the median, and by about 0.3 e at most, in perchlorates, where our DFT code's match a calculation with all the electrons."}, "notes": ["Sites are numbered by element in the order of the structure's list, and are given only where an element's atoms differ by 0.05 e or more.", "A Bader charge is not an oxidation state: in a salt it's usually smaller, and in an alloy it also counts how the atoms share the space.", "Our own script averages the atoms' charges, and gives any maximum of the density on a bond between two like atoms of a non-metal or metalloid to those atoms.", "Electrons between the atoms, as in an electride, count as an atom's unless the density has a maximum there."], "structure": {"cell": {"a": 9.097, "c": 4.524}, "sites": [["Ni", "8g", 0.0347, 0.1365, 0.2232], ["Ni", "8g", 0.0734, 0.61, 0.0245], ["Ni", "8g", 0.1655, 0.7175, 0.4827], ["As", "8g", 0.0494, 0.2153, 0.7286]], "relaxed_in": "r²SCAN", "starting_structure": "a guess, made by putting other elements into another crystal's structure, and relaxing or resizing it with learned potentials"}, "values": {"mean_charges_e": {"Ni": 0.09, "As": -0.26}, "charges_of_unlike_sites_e": {"Ni1": 0.13, "Ni2": 0.07, "Ni3": 0.05}, "mean_basin_volumes_Å3": {"Ni": 11.0, "As": 13.8}}, "ground_state": {"method": "r²SCAN", "program": "our DFT code", "energy_above_hull_meV_per_atom": 31, "magnetic_order": "none"}, "run_times": {"this_property": ["Our DFT code, r²SCAN single point with Bader charges (16 atoms, 648 k-points): 62 s on 16 vCPUs (Intel Xeon)."]}}